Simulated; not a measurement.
{"formula": "Y8Ge5S", "space_group": "I-4", "property": "Bader charges", "method": {"name": "r²SCAN, with Bader's analysis of the density", "program": "our DFT code", "known_error": "In our tests on over 100 crystals, our DFT code's and VASP's mean charges of an element differed by 0.01 e in the median, and by about 0.3 e at most, in perchlorates, where our DFT code's match a calculation with all the electrons."}, "notes": ["A Bader charge is not an oxidation state: in a salt it's usually smaller, and in an alloy it also counts how the atoms share the space.", "Our own script averages the atoms' charges, and gives any maximum of the density on a bond between two like atoms of a non-metal or metalloid to those atoms.", "Electrons between the atoms, as in an electride, count as an atom's unless the density has a maximum there."], "caution": "The crystal's structure or ground state is in some doubt; see the notes after the results.", "values": {"mean_charges_e": {"Y": 1.58, "Ge": -2.2, "S": -1.63}, "mean_basin_volumes_Å3": {"Y": 17.1, "Ge": 34.5, "S": 28.9}}, "structure": {"cell": {"a": 8.738, "c": 8.864}, "sites": [["Y", "8g", 0.0704, 0.3132, 0.9349], ["Y", "8g", 0.0642, 0.1883, 0.3057], ["Ge", "2a", 0, 0, 0], ["Ge", "8g", 0.1252, 0.2499, 0.6214], ["S", "2c", 0, 0.5, 0.25]], "relaxed_in": "r²SCAN", "starting_structure": "a guess, made by putting other elements into a known structure and scaling its cell"}, "ground_state": {"method": "r²SCAN", "program": "our DFT code", "energy_above_hull_meV_per_atom": 71, "magnetic_order": "ferromagnetic"}, "notes_on_the_results": {"notes": ["The remaining notes are on the crystal's structure and ground state.", "DFT often gives a metal weak moments that the real one lacks, so this one's may not be real."]}, "run_times": {"this_property": ["Our DFT code, r²SCAN single point with Bader charges (14 atoms, 256 k-points, spin-polarised): 71 s on 16 vCPUs (Intel Xeon)."]}}